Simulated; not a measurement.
{"material": "Cmcm HfSi₂(010) on I4mm BaSrTi₂O₆(110) [perovskite (100)]", "family": "metals on semiconductors and insulators", "design": {"substrate": "BaSrTi2O6", "film": "HfSi2", "fit": 1}, "method": "One abrupt interface between two stoichiometric slabs in vacuum, at 0 K, with the film strained to the substrate. Indices are on the axes of each space group's standard setting. Each crystal was relaxed beforehand in r²SCAN+rVV10 in VASP. The learned potential PET-MAD ranked its faces and endings, and with D3 chose the arrangement, and but for magnetic metals and some other magnets set the film's thinning and inner displacements and each slab's far face, which DFT holds as they are. r²SCAN+rVV10 in our DFT code (PAW, 480 eV, dipole correction) relaxed up to 6 Å on each side of the interface, and the same atoms of each slab alone, for up to three pairs of endings. The values are those of the pair with the highest work of separation less the cost of its two cuts, which is the potential's less what the bare slabs gain in DFT. Band edges are those of the unstrained bulk crystals in HSE06, plus any spin–orbit shift from r²SCAN in VASP, lined up by the atoms' potentials in each slab's middle, and followed to the interface along any field there.", "check_against_measurements": {"summary": "The barriers were compared with published measurements on 249 pairs, whatever face was measured and with a pair's two barriers related by its measured gap, and were 0.45 eV off for electrons and 0.53 for holes (root mean square), with the largest misses on wide gaps. Their differences between two substrates under one metal beat predicting none, though for electrons only narrowly without the gaps of over 5 eV, but those between two metals on one substrate didn't: they were 0.44 eV off against 0.38, though 70% of those measured at 0.2 eV or more had the right sign. The works were compared with those of 62 pairs, mostly from liquid drops on ceramics or glass and then raised by 28% (the median by which the solid metals' calculated surface energies exceed their liquids' measured surface tensions), and were 0.76 J/m² too high on average, most of all on nitrides, SiC and diamond, and their differences were worse than predicting none (1.04 against 0.54 J/m²). The dipole is unchecked. Where two metals' barriers were calculated to differ by 0.65 eV or more, the measured difference was typically a third of that, so a ranking of metals is the calculation's, and may not hold in real contacts. The 25 electron barriers that were calculated at 0.6 eV or less, with 1.5 eV or more for holes, were 0.5 eV too low on average. About a fifth of the library was added after this comparison: most of its magnets, ordered alloys and semimetals, every crystal of over 24 atoms, and those with Pr, Nd or a noble gas. Eleven electron barriers with those metals, seven of them Cr's, were then 0.77 eV off, or 0.43 without Cr on BN, which was 2.2 eV too low. Three more were stopped unfinished.", "properties": {"electron barrier": {"bar": "missed, with an error in a change of substrate of 0.63 eV, against a bar of 0.40 and 1.31 for predicting no change", "least_change_taken_as_resolved": "0.65 eV"}, "hole barrier": {"bar": "missed, with an error in a change of substrate of 0.80 eV, against a bar of 0.40 and 1.71 for predicting no change", "least_change_taken_as_resolved": "0.8 eV"}}, "failed": {"a barrier's change between two metals on one substrate": "an error of 0.44 eV, against a bar of 0.40 and 0.38 for predicting no change", "work of separation": "an error in a change of 1.04 J/m², against a bar of 0.45 and 0.54 for predicting no change"}}, "known_limit": "Against measurements of liquid metals on crystals with a gap, this method's works of separation did worse than predicting no change. They are those of ideal, clean faces, and can be many times the measured ones, above all on diamond, SiC and nitrides. Our DFT code often warns that a k-mesh, which is shifted off Γ, lacks the crystal's symmetry. For 107 bulk crystals with that warning, the HSE06 gaps were within 0.1 eV of VASP's. Its effect on the slabs is untested.", "warnings": ["BaSrTi₂O₆ is a small ordered cell, which stands for a crystal whose mixed atoms are usually disordered. Its gap and band edges may differ from a random one's by a few tenths of an eV.", "Nothing tests how far the two crystals would react in time, or whether this interface could be grown. Other faces, endings or oxygen contents can give very different values."], "caution": "Some of these results are doubtful; see the notes after them.", "substrate": {"formula": "BaSrTi2O6", "space_group": "I4mm", "lattice_lengths_A": [5.577, 5.577, 7.928], "face": "(110)", "cells_in_the_ending": 1, "outer_planes_before_relaxing": "Ti₂O₄, BaSrO₂ at 2.0 Å", "on_the_relaxed_bare_face": "each element's outermost atom lies at a depth of 0.0 Å for O, 0.1 Å for Ti, 1.8 Å for Sr and 1.9 Å for Ba", "hse06_gap_eV": 3.31, "r2scan_rvv10_gap_without_spin_orbit_coupling_eV": 2.23, "spin_orbit_coupling_included": true, "bare_ionisation_energy_eV": 7.29, "bare_electron_affinity_eV": 3.98}, "film": {"formula": "HfSi2", "space_group": "Cmcm", "lattice_lengths_A": [3.649, 14.542, 3.638], "face": "(010)", "cells_in_the_ending": 1, "outer_planes_before_relaxing": "Hf, Si at 0.8 Å, Si at 2.3 Å", "on_the_relaxed_bare_face": "each element's outermost atom lies at a depth of 0.0 Å for Si and 1.2 Å for Hf", "note": "The lattice lengths are the unstrained crystal's, and the bare levels the strained film's.", "bare_work_function_eV": 4.31}, "fit": "5 cells of HfSi₂(010) on 2 of BaSrTi₂O₆(110), with [10-2] along [1-10], in 62.5 Å² and 160 atoms; the film is strained by −2.8% and −3.1% in the plane and +2.8% along its normal", "values": {"electron_barrier_eV": 0.21, "hole_barrier_eV": 3.1, "work_of_separation_J_per_m2": 2.37, "shortest_distance_across_A": 2.09, "interface_dipole_eV": 0.12}, "standard_errors": {"work_of_separation_J_per_m2": 0.15, "electron_barrier_eV": 0.2, "hole_barrier_eV": 0.2, "interface_dipole_eV": 0.2, "shortest_distance_across_A": 0.17}, "definitions": {"electron_barrier_eV": "The substrate's conduction edge less the Fermi level.", "hole_barrier_eV": "The Fermi level less the substrate's valence edge.", "work_of_separation_J_per_m2": "The energy to part the interface into two relaxed slabs, with the film still strained.", "shortest_distance_across_A": "The shortest distance between an atom of the substrate and one of the film.", "interface_dipole_eV": "How far joining raises the film's levels against the substrate's, from where a common vacuum level puts them.", "standard_errors": "Rough allowances for tied endings, a field in a slab, charge in r²SCAN's bands or a semimetal's gap on the k-mesh. They aren't statistical, and leave out the method's own error."}, "search": ["the learned potential PET-MAD, with D3's dispersion, relaxed 48 placings of 6 pairs of endings, and has a work of separation of 2.39 J/m² for this one", "BaSrTi₂O₆ ends, before relaxing and in one cell of its face, in Ti₂O₄, BaSrO₂ at 2.0 Å", "HfSi₂ ends, before relaxing and in one cell of its face, in Hf, Si at 0.8 Å, Si at 2.3 Å", "BaSrTi₂O₆'s indices are on its ordered cell's axes, and its (110) is the (100) face of its parent perovskite"], "other_endings": ["in the same DFT with HfSi₂ ending in Si, Hf at 0.8 Å, Si₂ at 2.9 Å, which ranks 0.24 J/m² behind: electron barrier 0.28 eV, hole barrier 3.03 eV, dipole +0.12 eV and work of separation 2.06 J/m², with a bare work function of 4.38 eV for HfSi₂ and Si–O nearest across (its joined cell's furthest atom, of Si, moved 1.00 Å; less sure, for charge in r²SCAN's own bands)", "in the same DFT with BaSrTi₂O₆ ending in BaSrO₂, Ti₂O₄ at 2.0 Å and HfSi₂ ending in Si, Hf at 0.8 Å, Si₂ at 2.9 Å, which ranks 1.23 J/m² behind: electron barrier 0.14 eV, hole barrier 3.16 eV, dipole +3.36 eV and work of separation 1.08 J/m², with a bare ionisation energy of 4.18 eV for BaSrTi₂O₆, a bare work function of 4.38 eV for HfSi₂ and Si–O nearest across (its joined cell's furthest atom, of O, moved 0.79 Å; less sure, for charge in r²SCAN's own bands and the start of a reaction or of mixing)", "another pair of endings ties with the first, in this ranking or in the potential's alone, so its values could have come first"], "bonding": "shortest distance across 2.09 Å (Hf–O, the film's atom first); contacts within 1.17 times their covalent radii and 0.7 Å of both atoms' shortest: Hf–O 12.8 per nm² at 2.09–2.19 Å, Hf–Ti 3.2 per nm² at 2.88 Å, Si–Ti 6.4 per nm² at 3.10–3.16 Å", "structure": {"cell_A": [[5.563, 5.591, 0.0], [-5.62, 5.591, 0.0], [0.0, 0.0, 46.08]], "symbols": "Ba Sr O O O Ti Ti O O O Ba Sr O O O Ti Ti O O O Ba Sr O O O Ti Ti O O O Ba Sr O O O Ti Ti O O O Ba Sr O O O Ti Ti O O O Ba Sr O O O Ti Ti O O O Ba Sr O O O Ti Ti O O O Ba Sr O O O Ti Ti O O O Ba Sr O O O Ti Ti O O O Ba Sr O O O Ti Ti O O O Si Si Hf Si Si Hf Si Si Hf Si Si Hf Si Si Hf Si Si Hf Si Si Hf Si Si Hf Si Si Hf Si Si Hf Si Si Hf Si Si Hf Si Si Hf Si Si Hf Si Si Hf Si Si Hf Si Si Hf Si Si Hf Si Si Hf Si Si Hf", "substrate_atoms": 100, "positions_from_the_learned_potential_A": [[2.77, 2.82, 6.7], [-0.03, 5.6, 6.98], [-2.9, 5.63, 6.71], [-0.08, 8.46, 6.71], [1.34, 4.23, 8.65], [2.76, 5.6, 8.6], [-0.01, 2.8, 8.6], [4.12, 4.24, 8.63], [1.35, 1.45, 8.63], [-1.47, 7.03, 8.62], [-0.05, 5.61, 10.66], [2.78, 2.81, 10.66], [-0.11, 8.43, 10.63], [-2.87, 5.65, 10.63], [-1.49, 7.04, 12.59], [-0.01, 2.79, 12.59], [2.77, 5.59, 12.59], [1.33, 1.46, 12.59], [4.11, 4.25, 12.59], [1.32, 4.25, 12.6], [2.76, 2.82, 14.56], [-0.04, 5.6, 14.56], [-2.88, 5.64, 14.56], [-0.09, 8.44, 14.56], [1.32, 4.25, 16.53], [2.77, 5.59, 16.53], [-0.01, 2.79, 16.53], [4.11, 4.25, 16.53], [1.33, 1.46, 16.53], [-1.49, 7.04, 16.54], [-0.05, 5.62, 18.51], [2.77, 2.8, 18.51], [-0.1, 8.44, 18.51], [-2.87, 5.65, 18.51], [-1.46, 7.03, 20.54], [-0.04, 2.81, 20.44], [2.75, 5.63, 20.44], [1.35, 1.45, 20.45], [4.13, 4.22, 20.44], [1.33, 4.23, 20.54], [2.75, 2.84, 22.42], [-0.06, 5.63, 22.23], [-3.05, 5.67, 22.49], [-0.05, 8.61, 22.48], [1.17, 4.31, 24.31], [2.77, 5.37, 24.41], [-0.28, 2.81, 24.39], [-1.45, 9.62, 24.7], [1.33, 1.64, 24.7], [-1.31, 6.95, 24.31], [-2.82, 2.82, 6.7], [0.0, 0.01, 6.98], [2.69, 5.63, 6.71], [-0.05, 2.87, 6.71], [1.31, 9.82, 8.65], [-2.83, 5.6, 8.6], [-0.04, 8.4, 8.6], [-1.47, 4.24, 8.63], [1.32, 7.04, 8.63], [4.12, 7.03, 8.62], [-0.02, 0.02, 10.66], [-2.81, 2.81, 10.66], [-0.08, 2.84, 10.63], [2.72, 5.65, 10.63], [-1.46, 1.45, 12.59], [-0.04, 8.39, 12.59], [-2.82, 5.59, 12.59], [1.3, 7.05, 12.59], [-1.48, 4.25, 12.59], [1.29, 9.84, 12.6], [-2.83, 2.82, 14.56], [5.56, 5.6, 14.56], [2.71, 5.64, 14.56], [-0.06, 2.85, 14.56], [1.29, 9.84, 16.53], [-2.82, 5.59, 16.53], [-0.04, 8.39, 16.53], [-1.48, 4.25, 16.53], [1.3, 7.05, 16.53], [-1.46, 1.45, 16.54], [5.54, 5.62, 18.51], [2.75, 8.39, 18.51], [-0.07, 2.84, 18.51], [2.72, 5.65, 18.51], [4.11, 7.02, 20.45], [-0.08, 8.44, 20.43], [-2.88, 5.62, 20.43], [1.33, 7.02, 20.54], [-1.47, 4.24, 20.54], [-4.24, 4.23, 20.45], [-2.85, 2.83, 22.43], [5.52, 5.63, 22.31], [2.91, 5.58, 22.49], [-0.09, 2.65, 22.48], [-4.07, 4.27, 24.67], [-2.9, 5.89, 24.38], [0.16, 8.46, 24.38], [-1.37, 4.4, 24.3], [1.23, 6.86, 24.29], [3.95, 6.98, 24.67], [-3.97, 6.18, 39.38], [0.49, 9.54, 39.37], [-0.02, 0.03, 37.19], [-3.4, 4.5, 36.45], [-0.59, 1.71, 34.89], [-3.97, 6.19, 34.06], [1.09, 2.27, 31.93], [-0.02, 0.03, 31.92], [-0.57, 1.72, 29.79], [-3.91, 6.16, 28.95], [-0.02, 0.03, 27.5], [-3.55, 4.33, 26.74], [0.52, 3.94, 39.38], [-0.59, 1.71, 39.37], [-1.15, 3.38, 37.19], [1.09, 2.27, 36.45], [-1.72, 5.07, 34.89], [0.52, 3.95, 34.06], [-0.05, 5.62, 31.93], [-1.15, 3.39, 31.92], [-1.72, 5.04, 29.83], [0.55, 3.99, 29.0], [-1.01, 3.61, 27.3], [1.25, 2.23, 26.8], [-0.62, 7.3, 39.38], [-1.73, 5.07, 39.37], [-2.29, 6.74, 37.19], [-0.05, 5.62, 36.45], [2.76, 2.83, 34.89], [-0.62, 7.3, 34.06], [-1.18, 8.98, 31.93], [-2.29, 6.74, 31.92], [2.76, 2.83, 29.83], [-0.64, 7.26, 29.01], [-2.13, 6.49, 27.31], [-0.07, 5.63, 25.44], [3.87, 5.06, 39.38], [2.76, 2.83, 39.37], [2.2, 4.5, 37.19], [-1.18, 8.98, 36.45], [1.63, 6.19, 34.89], [3.87, 5.07, 34.06], [3.3, 6.74, 31.93], [2.19, 4.51, 31.92], [1.62, 6.21, 29.83], [3.81, 5.08, 28.95], [2.02, 4.78, 27.29], [-1.35, 9.02, 26.79], [-2.83, 2.83, 39.38], [1.62, 6.18, 39.37], [1.06, 7.86, 37.19], [3.3, 6.74, 36.45], [0.49, 9.54, 34.89], [-2.83, 2.83, 34.06], [-3.4, 4.51, 31.93], [1.06, 7.86, 31.92], [0.48, 9.53, 29.79], [-2.83, 2.83, 28.91], [0.92, 7.64, 27.32], [3.46, 6.93, 26.75]], "relaxed_positions_A": [[2.77, 2.82, 6.7], [-0.03, 5.6, 6.98], [-2.9, 5.63, 6.71], [-0.08, 8.46, 6.71], [1.34, 4.23, 8.65], [2.76, 5.6, 8.6], [-0.01, 2.8, 8.6], [4.12, 4.24, 8.63], [1.35, 1.45, 8.63], [-1.47, 7.03, 8.62], [-0.05, 5.61, 10.66], [2.78, 2.81, 10.66], [-0.11, 8.43, 10.63], [-2.87, 5.65, 10.63], [-1.49, 7.04, 12.59], [-0.01, 2.79, 12.59], [2.77, 5.59, 12.59], [1.33, 1.46, 12.59], [4.11, 4.25, 12.59], [1.32, 4.25, 12.6], [2.76, 2.82, 14.56], [-0.04, 5.6, 14.56], [-2.88, 5.64, 14.56], [-0.09, 8.44, 14.56], [1.32, 4.25, 16.53], [2.77, 5.59, 16.53], [-0.01, 2.79, 16.53], [4.11, 4.25, 16.53], [1.33, 1.46, 16.53], [-1.49, 7.04, 16.54], [-0.05, 5.62, 18.51], [2.77, 2.8, 18.51], [-0.1, 8.44, 18.51], [-2.87, 5.65, 18.51], [-1.47, 7.02, 20.54], [-0.06, 2.8, 20.46], [2.76, 5.6, 20.47], [1.35, 1.45, 20.44], [4.12, 4.22, 20.44], [1.33, 4.24, 20.54], [2.75, 2.83, 22.44], [-0.06, 5.63, 22.2], [-3.07, 5.66, 22.48], [-0.06, 8.63, 22.47], [1.19, 4.36, 24.28], [2.8, 5.38, 24.43], [-0.28, 2.78, 24.4], [-1.46, 9.6, 24.7], [1.33, 1.66, 24.7], [-1.32, 6.9, 24.28], [-2.82, 2.82, 6.7], [0.0, 0.01, 6.98], [2.69, 5.63, 6.71], [-0.05, 2.87, 6.71], [1.31, 9.82, 8.65], [-2.83, 5.6, 8.6], [-0.04, 8.4, 8.6], [-1.47, 4.24, 8.63], [1.32, 7.04, 8.63], [4.12, 7.03, 8.62], [-0.02, 0.02, 10.66], [-2.81, 2.81, 10.66], [-0.08, 2.84, 10.63], [2.72, 5.65, 10.63], [-1.46, 1.45, 12.59], [-0.04, 8.39, 12.59], [-2.82, 5.59, 12.59], [1.3, 7.05, 12.59], [-1.48, 4.25, 12.59], [1.29, 9.84, 12.6], [-2.83, 2.82, 14.56], [5.56, 5.6, 14.56], [2.71, 5.64, 14.56], [-0.06, 2.85, 14.56], [1.29, 9.84, 16.53], [-2.82, 5.59, 16.53], [-0.04, 8.39, 16.53], [-1.48, 4.25, 16.53], [1.3, 7.05, 16.53], [-1.46, 1.45, 16.54], [5.54, 5.62, 18.51], [2.75, 8.39, 18.51], [-0.07, 2.84, 18.51], [2.72, 5.65, 18.51], [4.11, 7.03, 20.44], [-0.06, 8.44, 20.46], [-2.88, 5.64, 20.47], [1.32, 7.03, 20.54], [-1.46, 4.24, 20.54], [-4.25, 4.23, 20.44], [-2.84, 2.83, 22.45], [5.53, 5.63, 22.3], [2.94, 5.59, 22.48], [-0.08, 2.64, 22.47], [-4.07, 4.26, 24.68], [-2.93, 5.88, 24.42], [0.15, 8.48, 24.39], [-1.34, 4.37, 24.28], [1.21, 6.89, 24.28], [3.95, 7.0, 24.68], [-3.97, 6.18, 39.5], [0.48, 9.54, 39.49], [-0.03, 0.03, 37.31], [-3.41, 4.51, 36.56], [-0.6, 1.72, 35.0], [-3.97, 6.19, 34.17], [1.08, 2.27, 32.04], [-0.03, 0.03, 32.04], [-0.58, 1.7, 29.89], [-3.9, 6.18, 29.0], [-0.03, 0.04, 27.59], [-3.53, 4.36, 26.8], [0.51, 3.95, 39.5], [-0.6, 1.71, 39.49], [-1.16, 3.39, 37.31], [1.08, 2.27, 36.56], [-1.73, 5.07, 35.0], [0.51, 3.95, 34.17], [-0.06, 5.63, 32.04], [-1.16, 3.39, 32.04], [-1.73, 5.04, 29.91], [0.54, 3.98, 29.05], [-1.02, 3.62, 27.34], [1.25, 2.22, 26.81], [-0.63, 7.3, 39.5], [-1.73, 5.07, 39.49], [-2.3, 6.74, 37.31], [-0.06, 5.62, 36.56], [2.75, 2.83, 35.0], [-0.63, 7.31, 34.17], [-1.19, 8.98, 32.04], [-2.3, 6.74, 32.04], [2.75, 2.83, 29.94], [-0.65, 7.28, 29.05], [-2.09, 6.48, 27.35], [-0.07, 5.63, 25.37], [3.86, 5.07, 39.5], [2.75, 2.83, 39.49], [2.19, 4.51, 37.31], [-1.19, 8.98, 36.56], [1.62, 6.19, 35.0], [3.86, 5.07, 34.17], [3.29, 6.75, 32.04], [2.19, 4.51, 32.04], [1.61, 6.21, 29.91], [3.79, 5.07, 29.0], [1.97, 4.77, 27.34], [-1.37, 9.03, 26.81], [-2.84, 2.83, 39.5], [1.61, 6.19, 39.49], [1.05, 7.86, 37.31], [3.29, 6.74, 36.56], [0.48, 9.54, 35.0], [-2.84, 2.83, 34.17], [-3.41, 4.51, 32.04], [1.05, 7.86, 32.04], [0.47, 9.55, 29.89], [-2.84, 2.83, 28.95], [0.91, 7.63, 27.34], [3.41, 6.89, 26.8]], "largest_force_eV_per_A": 0.036}, "notes_on_the_results": {"warnings": ["The Fermi level has reached r²SCAN's own conduction band, whose carriers hold it back, so the barriers are less sure. The edges are read just behind the relaxed atoms.", "The joined cell has rearranged, moving an atom of Hf in HfSi₂ by 1.3 Å, and another search could end elsewhere.", "Alone, the slab of HfSi₂ has rearranged, moving an atom of Si by 1.9 Å. Its bare levels are that slab's, and the work is measured against it."]}, "run_times": ["structure search with the learned potential PET-MAD and D3 (160 atoms): 379 s on 16 vCPUs (Intel Xeon).", "r²SCAN+rVV10 potentials and edges of a bulk crystal in our DFT code (10 atoms): 10 s on 16 vCPUs (AMD EPYC).", "HSE06 band edges of a bulk crystal in our DFT code (10 atoms): 11 s on 16 vCPUs (AMD EPYC).", "r²SCAN+rVV10 relaxation of a slab in our DFT code, 7 runs (60 to 160 atoms): 42 to 688 s each on 16 vCPUs (AMD EPYC, Intel Xeon).", "r²SCAN+rVV10 single point of a slab in our DFT code, 7 runs (60 to 160 atoms): 23 to 587 s each on 16 vCPUs (AMD EPYC, Intel Xeon)."]}